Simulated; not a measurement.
{"property": "ideal tensile strength", "host": "IrSi", "host_structure": "MnP-type", "load": "tension along [0 0 1]", "series": ["Ideal strengths of MnP-type IrSi", "The ideal strength of MnP-type crystals in tension along [0 0 1]"], "definition": "The crystal is stretched along [0 0 1], which is z, with its atoms and the other five stresses relaxed. The x axis is along [1 0 0]. The ideal strength is the first peak of the true stress against the engineering strain, along a path that keeps the cell's periodicity and the symmetry that the load leaves. It is an upper bound for a crystal with no defects, and real ones usually fail far below it.", "method": "r²SCAN, PBEsol and RPBE each relaxed the crystal and followed its own path, in VASP 6.6.1 (a patched build), in a cell of 8 atoms with 864 k-points and Methfessel–Paxton smearing of 0.2 eV. All values are from plane waves to 600 eV and the PAW datasets Ir_sv_GW and Si. Stresses were corrected for the basis's Pulay stress. An optimiser of ours relaxed whatever the load's symmetry leaves free, until what was left should change the stress by about 1% or 0.02 GPa, though a point, even the peak, can be some 6% high where the crystal is about to give way. The highest point was then nudged, within that symmetry, and relaxed again more tightly. A fall of under 2% or 0.12 GPa isn't counted as a peak. The peak is the highest calculated point, so its strain can be off by half a step, and its stress can be about 2% low. The runs had no spin, and at the highest stress a start from parallel moments found no lower state. r²SCAN's path was tested near its highest stress, and further back if it was unstable there. The test took the phonons by finite displacements (Phonopy), at the 4 wavevectors of a supercell of 32 atoms with 125 k-points, and long waves in every direction from the elastic constants under that stress. It misses instabilities at other wavevectors, and any that has healed by that strain. Wavevectors are in the conventional cell's reciprocal vectors. There is no spin–orbit coupling, zero-point motion or temperature.", "known_errors": "On the cases calculated so far, the main method missed its check against published measurements, most of them taken from abstracts or at second hand: the limit in tension should be at least the strength of the best whiskers, nanowires and sheets, and was 2.4 times that at the median of 31 axes. But it was over 10% below in 5, mostly fcc metals along [1 1 0], whose measurements are themselves doubtful. Over all, the order was right in 84% of the pairs whose measurements differ by over 30%. In a sample of cases, a finer k-mesh with less smearing moved most peaks by under 1%, but several metals' by up to 7%. Where a curve pauses, the mesh can also decide whether that pause counts as the first peak, and so change the value severalfold. Single points in a second code, our DFT code, on the same structures gave most peak stresses within 2%, and all over 1 GPa within 6%. A metal's first slope is less certain than its peak. ", "peak_stress_GPa": {"r2SCAN": 26.8, "PBEsol": 24.5, "RPBE": 23.3}, "agreement": "The methods span 3.5 GPa, or 14% of their mean size.", "strain_at_the_peak_percent": {"r2SCAN": 17.5, "PBEsol": 16.2, "RPBE": 16.2}, "how_the_path_ends": {"r2SCAN, PBEsol and RPBE": "The stress passes through a smooth peak."}, "earlier_instability": "In r²SCAN no tested phonon or long wave is clearly unstable at a strain of 15.0%, where the stress is 96% of its highest.", "peak_stress_over_modulus_under_this_load_r2SCAN": 0.133, "unstrained_crystal": {"space_group": "Pnma (62)", "conventional_cell_to_which_the_indices_refer": {"r2SCAN": {"a_ang": 5.541, "b_ang": 3.25, "c_ang": 6.27}, "PBEsol": {"a_ang": 5.533, "b_ang": 3.225, "c_ang": 6.274}, "RPBE": {"a_ang": 5.593, "b_ang": 3.288, "c_ang": 6.333}}, "modulus_under_this_load_from_the_elastic_constants_r2SCAN_GPa": 202, "the_same_from_a_parabola_through_the_path's_first_three_points_r2SCAN_GPa": 213, "structure_r2SCAN": {"cell_ang": [[5.541, 0.0, 0.0], [0.0, 3.25, 0.0], [0.0, 0.0, 6.27]], "atoms_ang": ["Ir 0.008 0.813 1.288", "Ir 2.762 2.438 4.423", "Ir 5.533 2.438 4.983", "Ir 2.779 0.813 1.847", "Si 1.006 0.813 3.531", "Si 1.765 2.438 0.396", "Si 4.535 2.438 2.740", "Si 3.776 0.813 5.875"]}}, "path_r2SCAN": {"columns": ["strain_percent", "stress_GPa", "energy_meV_per_atom", "volume_change_percent", "strain_along_x_percent", "strain_along_y_percent", "the_Ir–Si_bond_that_stretches_most_ang"], "rows": ["0.0 | -0.01 | 0.0 | 0.0 | 0.0 | 0.0 | 2.455", "1.0 | 2.15 | 0.9 | 0.1 | 0.0 | -0.9 | 2.467", "2.5 | 5.48 | 5.9 | 0.3 | -0.1 | -2.1 | 2.486", "5.0 | 10.5 | 23.0 | 0.6 | -0.3 | -4.0 | 2.521", "7.5 | 15.3 | 49.9 | 1.1 | -0.6 | -5.4 | 2.566", "10.0 | 19.3 | 85.5 | 1.6 | -0.9 | -6.8 | 2.613", "12.5 | 22.8 | 128.2 | 2.2 | -1.3 | -7.9 | 2.66", "15.0 | 25.9 | 176.7 | 2.9 | -1.7 | -8.9 | 2.709", "17.5 | 26.8 | 228.7 | 3.7 | -2.0 | -9.9 | 2.791", "18.8 | 26.6 | 254.5 | 4.0 | -2.2 | -10.4 | 2.816", "20.0 | 24.3 | 277.7 | 4.2 | -2.4 | -11.0 | 2.738"]}, "tests_of_stability_r2SCAN": {"columns": ["strain_percent", "lowest_phonon", "stiffness_of_the_softest_long_wave_GPa"], "rows": ["15.0 | 1.51 THz at Γ | 38.9"]}, "path_PBEsol_strain_percent_and_stress_GPa": "0.0 0.0; 1.0 1.93; 2.5 4.9; 5.0 9.49; 7.5 14.0; 10.0 17.9; 12.5 21.2; 15.0 24.2; 16.2 24.5; 16.9 24.2", "path_RPBE_strain_percent_and_stress_GPa": "0.0 0.01; 1.0 1.74; 2.5 4.55; 5.0 8.98; 7.5 13.2; 10.0 16.8; 12.5 19.9; 15.0 22.5; 16.2 23.3; 17.5 23.2; 20.0 22.3", "at_the_highest_stress_r2SCAN": {"space_group": "Pnma (62)", "stresses_xx_yy_zz_yz_xz_xy_GPa_tension_positive": [0.02, 0.03, 26.8, 0.0, 0.0, 0.0], "bonds_in_the_cell_with_their_lengths_unstrained_and_here_ang": ["4 Ir–Si: 2.45 to 2.79", "4 Si–Si: 2.70 to 2.81", "8 Ir–Si: 2.40 to 2.45", "4 Ir–Si: 2.44 to 2.47", "8 Ir–Si: 2.55 to 2.55", "4 Ir–Ir: 2.83 to 2.76"], "structure": {"cell_ang": [[5.427, 0.0, 0.0], [0.0, 2.928, 0.0], [0.0, 0.0, 7.368]], "atoms_ang": ["Ir -0.127 0.732 1.594", "Ir 2.841 2.196 5.278", "Ir 5.555 2.196 5.774", "Ir 2.586 0.732 2.090", "Si 1.133 0.732 4.084", "Si 1.581 2.196 0.400", "Si 4.295 2.196 3.284", "Si 3.847 0.732 6.968"]}}, "run_times": ["r²SCAN relaxation of the crystal, in VASP (8 atoms): 1,278 s on 32 vCPUs (AMD EPYC).", "r²SCAN relaxations along the path, in VASP, 2 runs (8 atoms): 369 to 1,774 s each on 32 vCPUs (AMD EPYC).", "r²SCAN single point at the peak, and a trial of moments, in VASP (8 atoms): 204 s on 32 vCPUs (Intel Xeon).", "r²SCAN phonons and stiffness of the unstrained crystal, in VASP (32 atoms): 8,382 s on 32 vCPUs (AMD EPYC).", "r²SCAN phonons and stiffness of the strained crystal, in VASP (32 atoms): 7,616 s on 32 vCPUs (AMD EPYC).", "PBEsol relaxation of the crystal, in VASP (8 atoms): 227 s on 32 vCPUs (AMD EPYC).", "PBEsol relaxations along the path, in VASP (8 atoms): 1,406 s on 32 vCPUs (AMD EPYC).", "RPBE relaxation of the crystal, in VASP (8 atoms): 196 s on 32 vCPUs (AMD EPYC).", "RPBE relaxations along the path, in VASP (8 atoms): 902 s on 32 vCPUs (AMD EPYC)."]}